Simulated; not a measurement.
{"reaction": "MoOCl4 + Si2H6 → Mo(SiH3O)(SiH3)Cl4", "what": "Addition in the gas: the Si–SiH3 bond of Si2H6 adds across Mo=O, with SiH3 going to Mo.", "about": "One reaction of two uncharged molecules in the gas. The first is a precursor for atomic layer or chemical vapour deposition, a fragment of one or the product of its earlier exchanges, and the other a co-reactant, etchant, by-product or radical that it may meet. Such reactions run where doses overlap, and are only analogues of those on a surface. The reaction was listed by rule, so the same pair may react faster in another way, and its molecules may never have been made. Each is taken as a monomer, though some, such as BH3 and many of Al's, dimerise. Formulas show which atoms are joined, and no multiple bonds.", "method": {"program": "PySCF 2.15.1, in Gaussian basis sets with density fitting. Elements beyond Kr have scalar-relativistic core potentials, and lighter ones no relativity.", "search": "The learned potential OrbMol-v2 searched each molecule's shapes, conformers and spins. It sought the path from random guesses with the bonds half made, and by drawing the free molecules together, and followed each saddle down on both sides. Isomers of one complex are taken to interconvert freely.", "structures": "The lowest few forms of each molecule and the lowest path's saddles were relaxed in ωB97X-D3(BJ), in def2-TZVP with def2-SVP on C and H. So were that path's intermediates, and the reactants' complex and the deepest one where the potential binds them by over 34 kJ/mol, in one whole spin. That functional also gave the harmonic vibrations (by finite differences), the dipoles, the Mayer bond orders and the Hirshfeld charges, whose free atoms are spherical, spin-restricted Hartree–Fock ones."}, "no_result": "No minimum was found in which Mo(SiH3O)(SiH3)Cl4 stays as it's written. In ωB97X-D3(BJ) its one start relaxed to a form in which a new Cl–Si bond has formed. So no path was sought.", "run_times": ["search over shapes, conformers and spins, with the learned potential OrbMol-v2, 3 runs (6 to 14 atoms): 16 to 41 s each on 4 vCPUs (AMD EPYC, Intel Xeon).", "ωB97X-D3(BJ) relaxations and vibrations, and single points in four functionals, in PySCF (6 atoms): 326 s on 8 vCPUs (AMD EPYC).", "ωB97X-D3(BJ) relaxations and vibrations, and single points in four functionals, in PySCF (8 atoms): 60 s on 4 vCPUs (AMD EPYC).", "ωB97X-D3(BJ) relaxations and vibrations, and single points in four functionals, in PySCF (14 atoms): 738 s on 16 vCPUs (Intel Xeon)."]}